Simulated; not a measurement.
{"material": "amorphous Si₇₀Mg₂₅Y₅ oxide", "family": "silicate, aluminate and oxynitride glasses", "design": {"Al": 0, "Mg": 25, "Sr": 0, "La": 0, "Y": 5, "Sc": 0, "Ta": 0, "Ti": 0, "nitrogen": 0}, "nominal_atomic_percent": {"Si": 25.69, "Mg": 9.17, "Y": 1.83, "O": 63.3}, "method": "One small cell of this glass, which a learned potential quenched from the melt. r²SCAN in the DFT code relaxed the atoms without spin, in a cell whose volume the potential had set, and HSE06 was run on the result. A gap lies between a cell's highest filled and lowest empty levels at Γ, so tail and defect states count. The formation energy is from the elements' crystals and O₂ and N₂ molecules, with no correction. The quench is many orders of magnitude faster than any real melt's, and the glass has no hydrogen or pores, so a deposited film may be denser or lighter. This composition may crystallise or unmix when it is really melted.", "check_against_measurements": "None of these values has been checked against measurements.", "atoms_in_the_cell": {"Mg": 7, "O": 50, "Si": 20, "Y": 2}, "shows_crystalline_order": false, "formation_energy_ev_per_atom": -2.961, "r2scan_gap_ev": 4.573, "hse06_gap_ev": 5.677, "relaxation": {"converged": true, "steps": 10, "energy_change_ev": -0.16, "largest_force_left_ev_per_angstrom": 0.036}, "structure_from_the_learned_potential": {"cubic_cell_side_angstrom": 10.347, "positions_angstrom": {"Mg": [[9.059, 0.565, 9.945], [3.947, 6.317, 2.87], [6.623, 1.648, 8.285], [5.557, 8.468, 3.569], [0.17, 2.297, 1.459], [8.145, 7.05, 2.304], [9.654, 5.632, 5.379]], "O": [[8.778, 3.12, 3.132], [5.261, 8.771, 9.994], [9.056, 9.812, 3.744], [3.346, 6.961, 7.066], [6.219, 8.452, 7.51], [6.668, 8.251, 1.933], [5.217, 5.248, 6.359], [4.919, 5.588, 8.947], [9.746, 8.206, 1.802], [6.438, 9.883, 4.414], [2.986, 4.476, 7.64], [8.457, 4.898, 8.913], [3.313, 0.246, 4.221], [1.209, 1.528, 5.24], [1.26, 9.426, 3.038], [4.877, 6.555, 1.171], [9.903, 0.442, 1.426], [8.336, 2.426, 7.875], [9.778, 6.716, 10.126], [4.652, 3.381, 1.838], [8.122, 1.506, 5.175], [2.038, 2.422, 1.846], [7.322, 10.3, 9.168], [1.098, 8.167, 7.729], [9.436, 3.706, 5.638], [5.641, 6.377, 3.984], [7.779, 5.086, 1.497], [3.393, 2.329, 9.031], [3.521, 1.563, 6.503], [0.111, 4.39, 1.638], [2.656, 4.817, 2.504], [2.578, 10.209, 8.442], [8.568, 7.377, 7.97], [6.705, 3.053, 9.62], [3.356, 2.835, 4.16], [0.938, 6.318, 5.886], [2.157, 4.456, 10.206], [9.199, 2.556, 10.341], [0.928, 3.022, 8.324], [7.481, 6.633, 5.817], [2.133, 8.625, 5.423], [1.519, 6.645, 1.247], [7.123, 6.907, 10.107], [10.303, 0.17, 8.454], [3.628, 8.183, 3.297], [8.297, 9.269, 6.12], [6.992, 4.125, 4.851], [9.159, 5.806, 3.485], [5.074, 0.434, 8.215], [1.083, 8.869, 10.195]], "Si": [[8.272, 3.1, 4.72], [8.452, 6.455, 9.274], [7.614, 7.97, 6.812], [1.15, 9.46, 8.659], [3.241, 3.177, 2.558], [2.562, 9.177, 3.984], [1.588, 5.018, 1.262], [5.911, 7.651, 0.629], [3.546, 1.059, 8.024], [10.104, 9.672, 2.545], [1.874, 7.429, 6.5], [2.79, 1.569, 5.02], [5.991, 9.486, 8.753], [2.324, 3.594, 8.802], [7.909, 10.224, 4.818], [6.287, 5.579, 5.222], [0.423, 7.642, 0.621], [8.295, 3.312, 9.258], [8.995, 4.591, 2.417], [4.147, 5.615, 7.556]], "Y": [[10.239, 1.919, 6.882], [5.673, 4.591, 0.384]]}}, "structure_relaxed_by_dft": {"cubic_cell_side_angstrom": 10.347, "positions_angstrom": {"Mg": [[9.055, 0.538, 9.973], [3.855, 6.339, 2.813], [6.568, 1.694, 8.406], [5.516, 8.431, 3.572], [0.145, 2.277, 1.49], [8.16, 7.08, 2.433], [10.164, 5.416, 5.229]], "O": [[8.767, 3.16, 3.107], [5.251, 8.78, 10.048], [8.934, 9.72, 3.716], [3.487, 7.022, 7.196], [6.213, 8.497, 7.566], [6.673, 8.224, 1.957], [5.2, 5.208, 6.366], [4.956, 5.423, 8.963], [9.77, 8.189, 1.797], [6.352, 9.856, 4.458], [2.919, 4.547, 7.607], [8.477, 4.878, 8.973], [3.315, 0.327, 4.116], [1.228, 1.484, 5.288], [1.189, 9.414, 3.199], [4.879, 6.54, 1.155], [9.884, 0.424, 1.477], [8.275, 2.437, 7.877], [9.765, 6.792, 10.037], [4.585, 3.36, 1.866], [8.082, 1.514, 5.095], [1.986, 2.382, 1.914], [7.299, 10.332, 9.23], [1.144, 8.131, 7.723], [9.488, 3.649, 5.598], [5.513, 6.313, 3.932], [7.78, 5.194, 1.576], [3.423, 2.372, 8.979], [3.572, 1.538, 6.472], [0.075, 4.391, 1.579], [2.586, 4.817, 2.478], [2.509, 10.268, 8.399], [8.531, 7.298, 7.853], [6.784, 3.025, 9.773], [3.296, 2.905, 4.202], [1.29, 6.348, 5.763], [2.099, 4.403, 10.159], [9.292, 2.516, 10.29], [0.956, 2.95, 8.214], [7.263, 6.821, 5.692], [2.345, 8.747, 5.533], [1.507, 6.621, 1.171], [7.116, 6.949, 10.057], [10.238, 0.086, 8.451], [3.587, 8.214, 3.267], [8.268, 9.343, 6.151], [7.029, 4.193, 4.834], [9.295, 5.805, 3.518], [5.051, 0.445, 8.274], [1.095, 8.893, 10.199]], "Si": [[8.265, 3.124, 4.7], [8.42, 6.46, 9.226], [7.552, 8.012, 6.78], [1.139, 9.44, 8.646], [3.178, 3.175, 2.594], [2.59, 9.234, 4.015], [1.561, 4.993, 1.203], [5.925, 7.638, 0.643], [3.54, 1.073, 8.006], [10.078, 9.643, 2.588], [2.064, 7.487, 6.529], [2.794, 1.583, 5.017], [5.983, 9.506, 8.815], [2.307, 3.584, 8.738], [7.827, 10.222, 4.807], [6.215, 5.602, 5.192], [0.417, 7.647, 0.585], [8.321, 3.288, 9.273], [9.011, 4.639, 2.425], [4.176, 5.587, 7.594]], "Y": [[10.183, 1.811, 6.871], [5.672, 4.55, 0.472]]}}, "run_times": ["a learned potential's quench at 7 K/ps in LAMMPS, 4 melts to a run, 4 runs (398 to 401 atoms): 2,750 to 4,533 s each on 4 vCPUs (AMD EPYC, Intel Xeon).", "a learned potential's quench of 6 small cells in LAMMPS (79 atoms): 291 s on 4 vCPUs (AMD EPYC).", "r²SCAN relaxation, 6 runs (79 atoms): 37 to 169 s each on 16 vCPUs (Intel Xeon).", "r²SCAN single point, 6 runs (79 atoms): 7 to 14 s each on 16 vCPUs (AMD EPYC, Intel Xeon).", "HSE06 single point, 6 runs (79 atoms): 14 to 46 s each on 16 vCPUs (AMD EPYC, Intel Xeon)."]}